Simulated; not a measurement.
{"series": "Wet etching by H₃O⁺ (hydrolysis), with 3 further water molecules: SiF₃ bound to a bridging C", "what_changes": "the group that leaves", "about": "These values are gathered from the members' own records, and the series may have further members that aren't given here. A pair of members is compared in the methods that have both. The methods disagree on it if two put it in opposite orders, each by more than any stated margin, and it's otherwise too close to tell if one is within that margin. Signs are counted likewise. A percentage is null where the mean size is within the margin. Agreement between methods doesn't show that they're right.", "quantities": [{"quantity": "the free-energy barrier at 25 °C, in kJ/mol, as the largest rise from the separate reactants, their complex or an intermediate", "methods_and_checks": ["Each cluster is a free molecule, whose name gives the bond that breaks after a dash, or as atoms 1 and 2 of its SMILES, and one step's rate isn't a film's etch rate. The functionals' values are def2-TZVPD single points by PySCF 2.15.1, in SMD water unless another continuum is named, on B3LYP-D4's structures, which a learned potential proposed, and with B3LYP-D4's vibrations. Any CCSD(T) is Psi4 1.11's DLPNO, with MP2's correction to the basis limit and ωB97M-V's solvation. The separate reactants are the cluster alone, and the etchant with its waters, each at 1 mol/L but for water, which is pure. Every method's barrier is along the path whose top is the lowest found by ωB97M-V, though it may start from a minimum beside that path, and every method's highest free energy is on that same path, which needn't be the lowest by the other methods. These calculations missed their check against measurements. ωB97M-V's barriers are 13 kJ/mol (17%) off on average for molecules in water, and order 49 of 53 clearly different pairs rightly, but its differences are about as far off as the measured ones are large. Against films' etch rates it's 27 kJ/mol (30%) off for Si, Ge and their compounds, and 44 (54%) too low for metals' oxides. It orders only 24 of 35 clear pairs of films rightly, and wrongly makes nitride faster than silica in dilute HF, and Ge slower than Si in H₂O₂.", "H₃O⁺ has to stay beside the bond, and one of its own few waters attacks, so its barrier is probably higher than in a bath. ", "Water's own path also runs in such a bath, so a barrier above water's doesn't mean that this etchant slows the step."], "members": [{"member": "SiF₃–CH₃", "note": "Associative.", "PBE0-D3(BJ)": 178.3, "r²SCAN-D4": 164.7, "CCSD(T)": 198.6, "ωB97M-V in C-PCM": 198.5}, {"member": "SiF₃–CH₂CH₂SiH₃", "note": "Associative.", "PBE0-D3(BJ)": 175.3, "r²SCAN-D4": 161.1, "LC-ωPBE-D3(BJ)": 179.0, "ωB97M-V in C-PCM": 197.1}, {"member": "SiF₃–CH₂SiH₃", "note": "Associative. Its record lists a doubt.", "PBE0-D3(BJ)": 179.7, "r²SCAN-D4": 165.6, "LC-ωPBE-D3(BJ)": 180.9, "CCSD(T)": 196.1, "ωB97M-V in C-PCM": 192.8}, {"member": "SiF₃–CH₂Si(OH)₃", "note": "Associative.", "PBE0-D3(BJ)": 177.4, "r²SCAN-D4": 163.6, "LC-ωPBE-D3(BJ)": 183.7, "ωB97M-V in C-PCM": 198.1}, {"member": "SiF₃–CH(SiH₃)₂", "note": "Associative.", "PBE0-D3(BJ)": 186.7, "r²SCAN-D4": 173.7, "LC-ωPBE-D3(BJ)": 186.1, "ωB97M-V in C-PCM": 197.4}]}, {"quantity": "the path's highest free energy above the separate reactants at 25 °C, in kJ/mol", "methods_and_checks": ["Each cluster is a free molecule, whose name gives the bond that breaks after a dash, or as atoms 1 and 2 of its SMILES, and one step's rate isn't a film's etch rate. The functionals' values are def2-TZVPD single points by PySCF 2.15.1, in SMD water unless another continuum is named, on B3LYP-D4's structures, which a learned potential proposed, and with B3LYP-D4's vibrations. Any CCSD(T) is Psi4 1.11's DLPNO, with MP2's correction to the basis limit and ωB97M-V's solvation. The separate reactants are the cluster alone, and the etchant with its waters, each at 1 mol/L but for water, which is pure. Every method's barrier is along the path whose top is the lowest found by ωB97M-V, though it may start from a minimum beside that path, and every method's highest free energy is on that same path, which needn't be the lowest by the other methods. These calculations missed their check against measurements. ωB97M-V's barriers are 13 kJ/mol (17%) off on average for molecules in water, and order 49 of 53 clearly different pairs rightly, but its differences are about as far off as the measured ones are large. Against films' etch rates it's 27 kJ/mol (30%) off for Si, Ge and their compounds, and 44 (54%) too low for metals' oxides. It orders only 24 of 35 clear pairs of films rightly, and wrongly makes nitride faster than silica in dilute HF, and Ge slower than Si in H₂O₂.", "H₃O⁺ has to stay beside the bond, and one of its own few waters attacks, so its barrier is probably higher than in a bath. ", "Water's own path also runs in such a bath, so a barrier above water's doesn't mean that this etchant slows the step."], "members": [{"member": "SiF₃–CH₃", "PBE0-D3(BJ)": 178.3, "r²SCAN-D4": 164.7, "CCSD(T)": 198.6, "ωB97M-V in C-PCM": 198.5}, {"member": "SiF₃–CH₂CH₂SiH₃", "PBE0-D3(BJ)": 175.3, "r²SCAN-D4": 161.1, "LC-ωPBE-D3(BJ)": 179.0, "ωB97M-V in C-PCM": 197.1}, {"member": "SiF₃–CH₂SiH₃", "PBE0-D3(BJ)": 179.7, "r²SCAN-D4": 165.6, "LC-ωPBE-D3(BJ)": 180.9, "CCSD(T)": 196.1, "ωB97M-V in C-PCM": 192.8}, {"member": "SiF₃–CH₂Si(OH)₃", "PBE0-D3(BJ)": 177.4, "r²SCAN-D4": 163.6, "LC-ωPBE-D3(BJ)": 183.7, "ωB97M-V in C-PCM": 198.1}, {"member": "SiF₃–CH(SiH₃)₂", "PBE0-D3(BJ)": 186.7, "r²SCAN-D4": 173.7, "LC-ωPBE-D3(BJ)": 186.1, "ωB97M-V in C-PCM": 197.4}]}]}